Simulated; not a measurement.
{"formula": "SrSO4", "space_group": "P2_1/c", "property": "orbital make-up of the electronic states", "method": {"name": "r²SCAN, with Löwdin's projections of the states", "program": "our DFT code", "known_error": "In our tests on 61 crystals, our DFT code and VASP agreed within 0.05 eV on a centre and 1 point on a share nine times in ten, but another choice of orbitals often changes a share by 10 to 60% of itself, and typically moves a centre by 0.1 eV, or by 0.3 for an early metal's d and 0.7 for a metal's p."}, "notes": ["Our DFT code projects the states on free atoms' orbitals, made orthogonal by Löwdin's method, and our own script averages over energy, so counts and shares are approximate.", "A shell's centre is the mean energy of the middle 80% of its filled states, over all its element's atoms, and its marks are the means around their 10% and 90% points. Its count includes its share of the bonds, so a formally empty shell has one too.", "What a shell has below the lowest energy that is counted, as in the 2s bands of N, O and F, is left out, so its count can be short.", "Energies are from the valence-band top, and states are counted down to −12 eV. A shell may have gaps between its marks, so its centre is a mean and needn't be a level. Weight in a distant band can pull a mark far out, and the centre too.", "The shares of the highest filled and the lowest empty state are means over any states that are degenerate with them. Those within 0.3 eV can differ, since a flatter band nearby can outweigh that state.", "The empty d shell of Sr is projected on for the shares, and not for the counts.", "The d shell of Sr is wide enough to take in part of the neighbours' states, so its weight in the filled states can be too high.", "The remaining notes are on the crystal's structure and ground state.", "The gap in r²SCAN is typically 20 to 30% too narrow, by our tests."], "caution": "Some of these results are doubtful; see the notes after them.", "structure": {"cell": {"a": 6.6, "b": 7.17, "c": 8.452, "beta": 127.11}, "sites": [["Sr", "4e", 0.179, 0.1614, 0.2797], ["S", "4e", 0.3062, 0.6658, 0.1943], ["O", "4e", 0.1272, 0.6732, 0.6246], ["O", "4e", 0.2059, 0.5151, 0.2484], ["O", "4e", 0.3179, 0.6107, 0.0311], ["O", "4e", 0.4338, 0.2168, 0.1355]], "relaxed_in": "r²SCAN", "starting_structure": "a guess, made by putting other elements into another crystal's structure, and relaxing or resizing it with learned potentials"}, "values": {"filled_shells": {"S 3p": {"electrons_per_atom": 1.2, "centre_eV": -5.95, "lower_mark_eV": -6.3, "upper_mark_eV": -4.3}, "O 2p": {"electrons_per_atom": 4.9, "centre_eV": -2.64, "lower_mark_eV": -6.4, "upper_mark_eV": -0.3}}, "shares_within_0.3_eV_of_the_valence_band_top_percent": {"O 2p": 98, "Sr 4d": 1, "the rest": 1}, "shares_within_0.3_eV_of_the_conduction_band_bottom_percent": {"O 2p": 4, "Sr 4d": 1, "the rest": 94}, "shares_of_the_highest_filled_state_percent": {"O 2p": 99, "the rest": 1}, "shares_of_the_lowest_empty_state_percent": {"O 2p": 3, "Sr 4d": 1, "the rest": 96}}, "ground_state": {"method": "r²SCAN", "program": "our DFT code", "energy_above_hull_meV_per_atom": 0, "magnetic_order": "none"}, "notes_on_the_results": {"notes": ["The rest of the states lies in shells that aren't named, such as most elements' outer s, or in no orbital, as between the atoms. At the conduction-band bottom it is so large that the named shells are a poor description. Most metals' empty p shells aren't projected on, so their neighbours' counts and shares take in part of that weight."]}, "run_times": {"this_property": ["Our DFT code, r²SCAN single point with density of states, 2 runs (24 atoms, 4×4×4 k-mesh, 648-point k-mesh for the density of states): 42 to 48 s each on 16 vCPUs (AMD EPYC).", "Of these, the runs added for the analysis of the shells (methods run: r²SCAN) used 11 vCPU-minutes.", "Of these, the runs added for the analysis of the band edges (methods run: r²SCAN) used 13 vCPU-minutes.", "A calculation may also rest on runs that weren't added for it."]}}